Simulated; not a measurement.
{"property": "nucleation of a metal on a surface: a small cluster, flat against heaped", "metal": "Ru", "atoms": 6, "substrate": "bare MgO(100)", "series": ["Ru clusters on bare MgO(100), by the number of atoms", "Clusters of 6 atoms on bare MgO(100), by the metal", "Clusters of 6 Ru atoms, by the substrate"], "slab": "The slab was cut from the bulk crystal, with 3 planes, of which the lowest is held. Its back is bare and relaxed. Its cell has 96 atoms.", "method": "Plane-wave PAW DFT, with a dipole correction, a 2×2 k-mesh shifted off Γ and 0.03 eV of Gaussian smearing, from which the energies are extrapolated to none. r²SCAN+rVV10 (cutoff 570 eV) chose the structures. PBEsol (510 eV) and rev-vdW-DF2 (510 eV) relaxed those again wherever they give a value, with no wider search. All are on r²SCAN+rVV10's lattice. HSE06+D3(BJ) (510 eV) gives single points on r²SCAN+rVV10's structures. In the DFT code each final energy had a search for lower electronic states with collinear spins, which doesn't try every magnetic order. There is no spin–orbit, zero-point or thermal term, and no vibrations were calculated. The free atom is in each method's lowest state, which needn't be the real atom's.", "search": "The learned potentials PET-MAD-S v1.6.0 and PET-OMat-S v1.0.0 (with D3) and a third one relaxed 490 random, grown and altered starts, and any that split or came within 4.3 Å of its periodic image was dropped. r²SCAN+rVV10 at 450 eV on a 1×1 k-mesh shifted off Γ began to relax 22 of their low structures, and went on with 3, of which 2 had the full settings. A potential also chose some of the relaxations' steps, but every structure here ends on DFT's own forces (at most 0.06 eV/Å, or 0.08 in the other relaxed methods).", "definitions": "A cluster is heaped if an atom sits on top of others, or stands over 1.2 Å above one and clearly further from the slab, so an upright one counts. Any other is called flat, and can be tilted, puckered or even three-dimensional. Either may be a saddle. One under which a bond of the slab has parted counts apart, as reacted. Reactions, alloying and defects weren't searched for. But for their difference, the energies are of the lower of flat and heaped, and a positive binding is a gain.", "known_errors": "This method missed our own marks against measurements. In r²SCAN+rVV10, dimers' binding on metals had a median error of 47% (0.09 eV; always guessing the measured median gives 34%), too strong in 6 of 14, with the right sign in 10 of 11 changes over 0.1 eV. Lone atoms' binding, nearly all on metals, had a median error of 26% (0.53 eV; always guessing the measured median gives 15%), too strong in 21 of 26, with the right sign in 48 of 62 changes over 0.1 eV. Whether the flat cluster of six is the lower gave the observed wetting in 50 of 59 pairs, and wrongly said 'wets' in 9 and 'does not wet' in 0, while guessing that metals alone are wetted gets 50. No nitride, silica or passivated face was among these. A search of twice the effort from another seed, on 25 random pairs of this sort, ended over 0.1 eV lower for 8 of 129 structures and as much higher for 1 (by at most 1.2 eV, or 11% of that one's binding against free atoms). It found 6 forms that the first hadn't, and missed 3. With a denser mesh (and a metal one layer thicker) or a wider sheet, the binding per atom of 12 clusters of four against free atoms moved by at most 0.09 eV (2%). Heaped less flat moved by at most 0.11 eV (10% of its mean size), but for one case whose new search missed the lowest heap, by 2.0 eV.", "doubts": ["Some of these results are doubtful; see the notes after them."], "note": "Its flat form's atoms differ in height by 1.1 Å, so that form isn't a level layer.", "energies_eV": {"heaped less flat, for the whole cluster (positive if flat is lower)": {"r²SCAN+rVV10": -2.42, "PBEsol": -2.34, "rev-vdW-DF2": -2.2, "HSE06+D3(BJ)": -1.85}, "binding per atom, against lone adatoms": {"r²SCAN+rVV10": 2.68, "PBEsol": 3.34, "rev-vdW-DF2": 3.1, "HSE06+D3(BJ)": 2.08}, "binding of the last atom, against a lone adatom": {"r²SCAN+rVV10": 3.97, "PBEsol": 5.11, "rev-vdW-DF2": 4.84}, "energy per atom over the bulk metal": {"r²SCAN+rVV10": 2.66, "PBEsol": 2.75, "rev-vdW-DF2": 2.62}, "binding per atom, against free atoms": {"r²SCAN+rVV10": 4.01, "PBEsol": 5.02, "rev-vdW-DF2": 4.54, "HSE06+D3(BJ)": 3.38}, "binding against two clusters, of 4 and 2 atoms": {"r²SCAN+rVV10": 5.14, "PBEsol": 6.31, "rev-vdW-DF2": 6.0, "HSE06+D3(BJ)": 3.8}, "binding against two clusters, of 3 and 3 atoms": {"r²SCAN+rVV10": 5.12, "PBEsol": 7.21, "rev-vdW-DF2": 6.59}}, "agreement_on_the_sign": {"heaped less flat, for the whole cluster (positive if flat is lower)": "all 4 methods agree", "binding per atom, against lone adatoms": "all 4 methods agree"}, "structures_in_r²SCAN+rVV10": {"surface_cell_ang": [[11.87, 0.0], [0.0, 11.87]], "flat": {"shape": "three-dimensional", "raised_atoms": 0, "distances_between_neighbours_ang": [2.23, 2.25, 2.27, 2.27, 2.31, 2.31, 2.59, 2.6, 3.24], "each_atom's_nearest_in_the_slab_ang": ["O 2.11", "O 2.18", "O 2.08", "O 2.07", "Mg 3.04", "Mg 3.07"], "heights_over_the_clean_slab's_highest_atom_but_H_ang": [2.1, 2.17, 2.02, 2.02, 3.14, 3.16], "largest_move_of_a_slab_atom_but_H_ang": 0.22, "bader_charge_e": -0.67, "atoms'_Hirshfeld_moments_muB": [0.3, 1.5, 0.6, 0.2, 0.1, -1.1], "moment_of_the_cell_muB": 2.0, "highest_filled_and_lowest_empty_level_on_the_mesh_from_the_vacuum_eV": [-4.18, -3.54], "binding_within_the_cluster_lifted_off_and_frozen_eV": 16.44, "binding_of_that_frozen_cluster_to_the_slab_eV": 5.2, "distance_to_its_periodic_image_ang": 8.1, "atoms_from_its_middle_ang": ["Ru 0.93 0.93 -0.33", "Ru -1.65 -1.66 -0.27", "Ru 0.65 -1.65 -0.41", "Ru -1.65 0.65 -0.41", "Ru 2.27 -0.53 0.70", "Ru -0.54 2.26 0.72"], "nearest_slab_atoms_ang": ["O -1.99 1.02 -2.43", "O 1.03 -2.00 -2.43", "O 1.07 1.06 -2.44", "O -1.99 -2.00 -2.39", "Mg -0.42 -0.42 -2.54", "Mg -0.46 -3.53 -2.43", "Mg -0.46 2.65 -2.32", "Mg 2.66 -0.47 -2.31", "Mg -3.52 -0.48 -2.44", "Mg 2.55 2.54 -2.42", "Mg -3.46 2.54 -2.43", "Mg 2.55 -3.47 -2.43", "Mg -3.47 -3.48 -2.48"]}, "heaped": {"shape": "three-dimensional", "raised_atoms": 2, "distances_between_neighbours_ang": [2.29, 2.32, 2.32, 2.33, 2.33, 2.33, 2.33, 2.47, 2.48, 3.27, 3.27, 3.28, 3.28], "each_atom's_nearest_in_the_slab_ang": ["Mg 4.37", "O 2.19", "Mg 4.35", "O 2.22", "O 2.22", "O 2.19"], "heights_over_the_clean_slab's_highest_atom_but_H_ang": [4.13, 2.15, 4.12, 2.15, 2.15, 2.15], "largest_move_of_a_slab_atom_but_H_ang": 0.1, "bader_charge_e": -0.48, "atoms'_Hirshfeld_moments_muB": [0.8, 1.4, -1.1, 0.5, 0.5, 1.4], "moment_of_the_cell_muB": 4.0, "highest_filled_and_lowest_empty_level_on_the_mesh_from_the_vacuum_eV": [-3.91, -3.28], "binding_within_the_cluster_lifted_off_and_frozen_eV": 18.96, "binding_of_that_frozen_cluster_to_the_slab_eV": 5.1, "distance_to_its_periodic_image_ang": 9.4, "atoms_from_its_middle_ang": ["Ru 0.00 1.14 1.32", "Ru -1.24 1.16 -0.66", "Ru 0.00 -1.15 1.31", "Ru -1.23 -1.16 -0.66", "Ru 1.23 -1.16 -0.66", "Ru 1.24 1.16 -0.66"], "nearest_slab_atoms_ang": ["O 1.52 1.50 -2.80", "O -1.52 1.50 -2.80", "O 1.52 -1.52 -2.82", "O -1.52 -1.52 -2.82", "Mg 0.00 -0.03 -2.89", "Mg -3.05 -0.01 -2.81", "Mg 3.05 -0.01 -2.81", "Mg 0.00 3.03 -2.78", "Mg 0.00 -3.04 -2.78", "Mg -3.01 2.99 -2.82", "Mg 3.01 2.99 -2.82", "Mg -3.00 -3.01 -2.82", "Mg 3.00 -3.01 -2.82"]}}, "states_in_HSE06+D3(BJ)": {"flat": {"moment_of_the_cell_muB": 2.0, "highest_filled_and_lowest_empty_level_on_the_mesh_from_the_vacuum_eV": [-4.39, -3.07]}, "heaped": {"moment_of_the_cell_muB": 4.0, "highest_filled_and_lowest_empty_level_on_the_mesh_from_the_vacuum_eV": [-3.85, -2.81]}, "clean slab": {"band_edges_from_the_vacuum_on_a_2x2_mesh_through_Gamma_eV": [-6.11, -1.22]}, "D3's_part_of_heaped_less_flat_which_can_jump_with_coordination_eV": 0.47}, "lone_adatom": {"binding_against_the_free_atom_eV": {"r²SCAN+rVV10": 1.33, "PBEsol": 1.68, "rev-vdW-DF2": 1.44, "HSE06+D3(BJ)": 1.3}, "in_r²SCAN+rVV10": {"each_atom's_nearest_in_the_slab_ang": ["O 1.95"], "heights_over_the_clean_slab's_highest_atom_but_H_ang": [1.99], "largest_move_of_a_slab_atom_but_H_ang": 0.1, "bader_charge_e": -0.23, "atoms'_Hirshfeld_moments_muB": [1.9], "moment_of_the_cell_muB": 2.0, "highest_filled_and_lowest_empty_level_on_the_mesh_from_the_vacuum_eV": [-3.56, -2.34]}}, "free_atom's_unpaired_electrons": {"r²SCAN+rVV10": 4.0, "PBEsol": 4.0, "rev-vdW-DF2": 4.0, "HSE06+D3(BJ)": 4.0}, "bulk_metal_cohesive_energy_eV": {"r²SCAN+rVV10": 6.67, "PBEsol": 7.77, "rev-vdW-DF2": 7.16}, "clean_slab_in_r²SCAN+rVV10": {"band_edges_from_the_vacuum_on_a_2x2_mesh_through_Gamma_eV": [-5.46, -1.36]}, "other_runs": "Those of the lone adatom, the clean slab and the other references are in this pair's record of two atoms, and each smaller cluster's in its own.", "notes_on_the_results": {"doubts": ["The program questioned the state or energy of the flat cluster in HSE06+D3(BJ) (dispersion_reference_change, unconfirmed_state) and the heaped cluster in HSE06+D3(BJ) (unconfirmed_state)."]}, "run_times": ["relaxations with a learned potential, and not DFT, 5 runs (102 atoms): 1 to 33 s each on one shared H100.", "search for a cluster's structures on the learned potential PET-MAD-S v1.6.0 (102 atoms): 587 s on 8 vCPUs (AMD EPYC).", "search for a cluster's structures on the learned potential PET-OMat-S v1.0.0 (102 atoms): 420 s on 8 vCPUs (Intel Xeon).", "r²SCAN+rVV10 points of a first look at a cluster, in the DFT code, 8 runs (102 atoms): 427 to 1,621 s each on 8 vCPUs (AMD EPYC, Intel Xeon).", "r²SCAN+rVV10 points of a first look at a cluster (first steps chosen on PET-MAD-S v1.6.0, corrected to them), in the DFT code, 9 runs (102 atoms): 340 to 1,460 s each on 8 vCPUs (AMD EPYC, Intel Xeon).", "r²SCAN+rVV10 points of a first look at a cluster (first steps chosen on PET-OMat-S v1.0.0, corrected to them), in the DFT code, 5 runs (102 atoms): 354 to 1,960 s each on 8 vCPUs (AMD EPYC, Intel Xeon).", "r²SCAN+rVV10 points that relax a cluster (first steps chosen on PET-MAD-S v1.6.0, corrected to them), in the DFT code, 2 runs (102 atoms): 199 to 1,190 s each on 8 vCPUs (AMD EPYC, Intel Xeon).", "r²SCAN+rVV10 points that relax a cluster (first steps chosen on PET-OMat-S v1.0.0, corrected to them), in the DFT code (102 atoms): 1,157 s on 8 vCPUs (Intel Xeon).", "r²SCAN+rVV10 points that relax a cluster, with the search for lower states (first steps chosen on PET-MAD-S v1.6.0, corrected to them), in the DFT code, 2 runs (102 atoms): 1,631 to 2,486 s each on 16 vCPUs (AMD EPYC, Intel Xeon).", "PBEsol points that relax a cluster, with the search for lower states (first steps chosen on PET-MAD-S v1.6.0, corrected to them), in the DFT code, 2 runs (102 atoms): 568 to 700 s each on 16 vCPUs (Intel Xeon).", "rev-vdW-DF2 points that relax a cluster, with the search for lower states (first steps chosen on PET-MAD-S v1.6.0, corrected to them), in the DFT code, 2 runs (102 atoms): 274 to 626 s each on 16 vCPUs (AMD EPYC).", "HSE06+D3(BJ) single point of a cluster on its slab, with the search for lower states, in the DFT code, 2 runs (102 atoms): 445 to 463 s each on one H200.", "r²SCAN+rVV10 single points of a cluster lifted off its slab, with the search for lower states, in the DFT code, 2 runs (6 atoms): 592 to 664 s each on 8 vCPUs (AMD EPYC)."]}